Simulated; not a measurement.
{"series": "Competing phases: perovskite ATiO₃ with 2 Ba for A and 2 Zr for Ti in 8 formula units, with its cations in a quasi-random order, stress-free", "what_changes": "A", "about": "These values are gathered from the members' own records, and the series may have further members that aren't given here. A pair of members is compared in the methods that have both. The methods disagree on it if two put it in opposite orders, each by more than any stated margin, and it's otherwise too close to tell if one is within that margin. Signs are counted likewise. A percentage is null where the mean size is within the margin. Agreement between methods doesn't show that they're right.", "quantities": [{"quantity": "its energy over the compounds into which it could split, in meV per formula unit", "methods_and_checks": ["DFT in VASP at 0 K, in small ordered cells, from structures that the learned potential PET-MAD proposed. Each functional has its own relaxations, but for HSE06, which is on the r²SCAN+rVV10 structures. For such cells it has no check against measurements. A doped cell is one arrangement in one shape of cell, either of which can decide the sign of a change."], "members": [{"member": "Ca", "note": "As the cell repeats, its added Ba and Zr atoms form endless rows of sites under 4 Å apart. ", "r²SCAN+rVV10": 211.5, "PBEsol": 178.2, "LDA": 202.7, "HSE06": 195.2}, {"member": "Sr", "note": "As the cell repeats, its added Ba and Zr atoms form endless rows of sites under 4 Å apart.", "r²SCAN+rVV10": 129.9, "PBEsol": 105.1, "LDA": 119.1, "HSE06": 123.3}], "agreement": {"margin": 1.5, "all methods": {"on_each_member's_sign": {"agree": 2, "disagree": 0}, "on_each_pair's_order": {"agree": 1, "disagree": 0}}, "PBEsol against r²SCAN+rVV10": {"on_each_member's_sign": {"agree": 2, "disagree": 0}, "on_each_pair's_order": {"agree": 1, "disagree": 0}, "mean_difference": -29.1, "mean_absolute_difference_as_percent_of_the_mean_size": 17.0, "mean_absolute_difference_in_changes_between_members_as_percent_of_their_mean_size": 10.4}, "LDA against r²SCAN+rVV10": {"on_each_member's_sign": {"agree": 2, "disagree": 0}, "on_each_pair's_order": {"agree": 1, "disagree": 0}, "mean_difference": -9.8, "mean_absolute_difference_as_percent_of_the_mean_size": 5.7, "mean_absolute_difference_in_changes_between_members_as_percent_of_their_mean_size": 2.5}, "HSE06 against r²SCAN+rVV10": {"on_each_member's_sign": {"agree": 2, "disagree": 0}, "on_each_pair's_order": {"agree": 1, "disagree": 0}, "mean_difference": -11.5, "mean_absolute_difference_as_percent_of_the_mean_size": 6.7, "mean_absolute_difference_in_changes_between_members_as_percent_of_their_mean_size": 11.9}}}]}